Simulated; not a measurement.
{"formula": "BaSrBi2O6", "space_group": "P2_1", "property": "phonon spectrum", "method": {"name": "harmonic phonons by finite displacements in r²SCAN", "program": "The DFT code for the forces and phonopy 4.13 for the interpolation, with our own scripts for the force constants and sums", "known_error": "In our tests of r²SCAN on insulators without moments, the highest optical frequency at Γ, without any longitudinal shift, was typically 1.3% from the measured one (91 crystals) and the entropy at 298 K 1.2% (62), with nine in ten within about 6 and 4%, but one soft polar mode was 30% too low."}, "notes": ["The force constants are from frozen waves at 8 distinct wavevectors, on a superlattice that is at least 12 Å across.", "The LO–TO splitting is from Born charges and ε∞ found by perturbation theory with r²SCAN.", "The optical frequencies at Γ are without the shift of the longitudinal modes.", "The sums over the modes are given whether or not the crystal survives to each temperature, and leave out anharmonicity and thermal expansion.", "An instability between the calculated wavevectors could be missed, as could a weak one to a uniform strain.", "The Debye temperature is that of a Debye spectrum with the same mean frequency, and can lie far from the usual one, which rests on the sound waves.", "The dispersion's lines are in the reciprocal axes of the conventional cell, and run from Γ up to the wave that doubles the primitive cell. A point with * is interpolated, which is least sure for the lowest branches, and can make a real mode imaginary. At ζ = 0 the longitudinal modes have their shift for that direction.", "Wavevectors q are in the reciprocal axes of the conventional cell.", "The vibrations are calculated without spin–orbit coupling, which can shift them with such heavy atoms.", "The remaining notes are on the crystal's structure and ground state.", "With spin–orbit coupling a gap in r²SCAN is usually too narrow, so it needn't be nearer the real one than the gap without."], "values": {"has_imaginary_modes": false, "highest_frequency_cm-1": 589, "optical_frequencies_at_gamma_cm-1": [64, 68, 70, 78, 82, 87, 89, 93, 97, 99, 109, 111, 113, 119, 123, 126, 128, 136, 139, 143, 145, 151, 163, 166, 179, 190, 206, 208, 213, 225, 233, 236, 249, 254, 273, 276, 277, 279, 285, 304, 334, 338, 338, 369, 376, 418, 419, 425, 430, 431, 436, 480, 480, 481, 539, 548, 571], "highest_longitudinal_frequency_at_gamma_cm-1": 589, "frequencies_at_zone_boundary_cm-1": {"q = (0, 1/2, 1/2)": [39, 39, 55, 55, 66, 66, 74, 74, 81, 81, 94, 94, 111, 111, 119, 119, 130, 130, 136, 136, 138, 138, 149, 149, 159, 159, 171, 171, 195, 195, 206, 206, 228, 228, 261, 261, 275, 275, 289, 289, 301, 301, 319, 319, 338, 338, 353, 353, 362, 362, 374, 374, 486, 486, 498, 498, 523, 523, 564, 564], "q = (0, 0, 1/2)": [41, 45, 46, 48, 64, 71, 76, 83, 84, 90, 93, 100, 101, 106, 112, 114, 116, 123, 131, 134, 136, 137, 141, 155, 162, 162, 164, 180, 197, 202, 203, 205, 226, 229, 241, 248, 259, 261, 276, 283, 290, 304, 326, 335, 349, 356, 357, 359, 422, 423, 428, 430, 437, 468, 479, 481, 506, 535, 560, 587], "q = (1/2, 0, 1/2)": [44, 45, 54, 61, 66, 72, 73, 76, 78, 83, 92, 93, 100, 110, 115, 121, 125, 127, 132, 134, 138, 143, 147, 147, 153, 155, 170, 173, 187, 198, 211, 217, 223, 223, 254, 259, 270, 273, 284, 286, 293, 298, 318, 328, 333, 334, 352, 352, 370, 373, 384, 390, 488, 490, 494, 496, 521, 530, 562, 565], "q = (1/2, 0, 0)": [47, 55, 56, 57, 66, 68, 69, 76, 81, 89, 90, 99, 107, 108, 108, 109, 119, 124, 126, 131, 141, 143, 145, 147, 158, 158, 168, 173, 195, 201, 210, 211, 223, 230, 247, 254, 266, 282, 283, 286, 294, 299, 311, 319, 336, 338, 359, 368, 382, 384, 425, 430, 453, 464, 494, 496, 536, 538, 562, 562], "q = (0, 1/2, 0)": [52, 52, 61, 61, 65, 65, 71, 71, 83, 83, 94, 94, 101, 101, 115, 115, 120, 120, 132, 132, 140, 140, 150, 150, 160, 160, 174, 174, 196, 196, 212, 212, 234, 234, 250, 250, 268, 268, 283, 283, 309, 309, 319, 319, 343, 343, 346, 346, 374, 374, 424, 424, 460, 460, 498, 498, 535, 535, 562, 562], "q = (1/2, 1/2, 0)": [53, 53, 57, 57, 71, 71, 75, 75, 80, 80, 90, 90, 93, 93, 102, 102, 114, 114, 118, 118, 137, 137, 151, 151, 156, 156, 171, 171, 210, 210, 225, 225, 237, 237, 254, 254, 268, 268, 282, 282, 291, 291, 306, 306, 353, 353, 383, 383, 421, 421, 426, 426, 434, 434, 483, 483, 550, 550, 571, 571], "q = (1/2, 1/2, 1/2)": [56, 56, 59, 59, 66, 66, 74, 74, 79, 79, 89, 89, 92, 92, 103, 103, 118, 118, 122, 122, 132, 132, 156, 156, 164, 164, 170, 170, 209, 209, 228, 228, 230, 230, 259, 259, 266, 266, 278, 278, 298, 298, 308, 308, 358, 358, 376, 376, 406, 406, 422, 422, 435, 435, 491, 491, 544, 544, 572, 572]}, "dispersion_cm-1": {"(ζ, 0, 0)": {"ζ = 0": [0, 0, 0, 64, 67, 70, 78, 82, 88, 89, 93, 97, 100, 109, 111, 113, 119, 123, 126, 133, 137, 139, 145, 147, 159, 163, 176, 179, 190, 207, 213, 213, 232, 233, 236, 249, 255, 273, 276, 279, 285, 296, 334, 335, 338, 345, 369, 376, 419, 422, 425, 430, 431, 480, 480, 481, 537, 539, 549, 571], "ζ = 1/4*": [32, 34, 58, 62, 66, 69, 76, 81, 84, 87, 90, 95, 101, 104, 107, 112, 117, 123, 129, 131, 137, 139, 144, 154, 158, 168, 171, 178, 190, 202, 209, 217, 224, 234, 241, 257, 258, 275, 277, 281, 291, 298, 317, 329, 345, 355, 367, 374, 386, 390, 423, 428, 440, 473, 491, 493, 533, 545, 553, 568], "ζ = 1/2": [47, 55, 56, 57, 66, 68, 69, 76, 81, 89, 90, 99, 107, 108, 108, 109, 119, 124, 126, 131, 141, 143, 145, 147, 158, 158, 168, 173, 195, 201, 210, 211, 223, 230, 247, 254, 266, 282, 283, 286, 294, 299, 311, 319, 336, 338, 359, 368, 382, 384, 425, 430, 453, 464, 494, 496, 536, 538, 562, 562]}, "(0, ζ, 0)": {"ζ = 0": [0, 0, 0, 65, 69, 70, 78, 83, 87, 89, 93, 98, 99, 109, 111, 114, 119, 123, 126, 128, 136, 143, 143, 151, 158, 163, 166, 184, 190, 206, 208, 213, 225, 236, 246, 253, 273, 276, 277, 279, 284, 304, 309, 334, 337, 338, 371, 375, 418, 420, 430, 430, 436, 479, 480, 481, 537, 541, 548, 571], "ζ = 1/4*": [34, 36, 55, 62, 63, 73, 77, 77, 85, 90, 91, 96, 98, 102, 107, 109, 117, 124, 131, 132, 137, 140, 146, 156, 156, 166, 169, 180, 193, 204, 217, 219, 221, 228, 251, 251, 270, 271, 279, 283, 289, 312, 323, 328, 336, 343, 364, 370, 386, 390, 422, 424, 437, 473, 493, 496, 533, 544, 553, 568], "ζ = 1/2": [52, 52, 61, 61, 65, 65, 71, 71, 83, 83, 94, 94, 101, 101, 115, 115, 120, 120, 132, 132, 140, 140, 150, 150, 160, 160, 174, 174, 196, 196, 212, 212, 234, 234, 250, 250, 268, 268, 283, 283, 309, 309, 319, 319, 343, 343, 346, 346, 374, 374, 424, 424, 460, 460, 498, 498, 535, 535, 562, 562]}, "(0, 0, ζ)": {"ζ = 0": [0, 0, 0, 64, 67, 70, 81, 82, 87, 89, 93, 97, 102, 109, 112, 113, 119, 123, 126, 131, 138, 139, 145, 149, 163, 163, 170, 179, 190, 206, 213, 217, 228, 233, 236, 249, 258, 276, 276, 278, 285, 304, 326, 334, 338, 338, 369, 376, 419, 421, 425, 431, 435, 480, 480, 481, 505, 539, 559, 589], "ζ = 1/4*": [23, 25, 43, 59, 65, 66, 77, 83, 87, 91, 95, 100, 101, 108, 109, 112, 121, 123, 125, 134, 135, 138, 145, 155, 159, 164, 166, 180, 193, 205, 208, 212, 226, 231, 237, 251, 256, 270, 275, 284, 286, 304, 326, 336, 341, 343, 364, 371, 422, 422, 426, 430, 435, 475, 480, 481, 505, 537, 560, 588], "ζ = 1/2": [41, 45, 46, 48, 64, 71, 76, 83, 84, 90, 93, 100, 101, 106, 112, 114, 116, 123, 131, 134, 136, 137, 141, 155, 162, 162, 164, 180, 197, 202, 203, 205, 226, 229, 241, 248, 259, 261, 276, 283, 290, 304, 326, 335, 349, 356, 357, 359, 422, 423, 428, 430, 437, 468, 479, 481, 506, 535, 560, 587]}}, "density_of_states": {"bin_width_cm-1": 40, "percent_of_modes": [1, 12, 15, 13, 7, 8, 8, 7, 6, 6, 4, 2, 4, 3, 3]}, "mean_frequency_cm-1": 238, "mean_frequency_by_element_cm-1": {"Ba": 94, "Sr": 125, "Bi": 132, "O": 316}, "debye_temperature_of_the_mean_frequency_K": 456, "widest_gap_cm-1": 0, "zero_point_energy_meV_per_atom": 44.2, "vibrational_free_energy_meV_per_atom": {"50 K": 44, "100 K": 40, "200 K": 24, "298 K": -1, "600 K": -119, "1000 K": -334}, "vibrational_entropy_J_per_K_mol_atoms": {"50 K": 3.3, "100 K": 9.6, "200 K": 20.6, "298 K": 28.8, "600 K": 45.0, "1000 K": 57.5}, "isochoric_heat_capacity_J_per_K_mol_atoms": {"50 K": 6.1, "100 K": 12.4, "200 K": 19.1, "298 K": 21.8, "600 K": 24.0, "1000 K": 24.6}, "isochoric_specific_heat_at_298_K_J_per_g_K": 0.295, "mean_on_site_force_constant_N_per_m": {"Ba": 90, "Sr": 95, "Bi": 301, "O": 111}, "rms_displacement_along_one_axis_at_298_K_Å": {"Ba": 0.1, "Sr": 0.097, "Bi": 0.072, "O": 0.114}, "rms_displacement_along_one_axis_at_0_K_Å": {"Ba": 0.039, "Sr": 0.043, "Bi": 0.029, "O": 0.066}, "rms_displacement_by_axis_at_298_K_Å": {"Ba": {"a": 0.099, "b": 0.102, "c": 0.099}, "Sr": {"a": 0.095, "b": 0.093, "c": 0.103}, "Bi": {"a": 0.072, "b": 0.07, "c": 0.073}, "O": {"a": 0.109, "b": 0.114, "c": 0.118}}}, "structure": {"cell": {"a": 6.044, "b": 6.135, "c": 8.67, "beta": 90.56}, "sites": [["Ba", "2a", 0.2417, 0, 0.0014], ["Sr", "2a", 0.2616, 0.9242, 0.5], ["Bi", "2a", 0.2472, 0.4691, 0.2604], ["Bi", "2a", 0.2482, 0.4681, 0.7407], ["O", "2a", 0.0378, 0.7737, 0.7784], ["O", "2a", 0.0523, 0.7549, 0.2186], ["O", "2a", 0.1491, 0.5071, 0.4962], ["O", "2a", 0.3175, 0.4534, 0.0224], ["O", "2a", 0.4436, 0.193, 0.3128], ["O", "2a", 0.4763, 0.1717, 0.6884]], "relaxed_in": "r²SCAN", "starting_structure": "a guess, made by putting other elements into another crystal's structure, and relaxing or resizing it with learned potentials"}, "ground_state": {"method": "r²SCAN", "program": "dft", "energy_above_hull_meV_per_atom": 4, "magnetic_order": "none"}, "notes_on_the_results": {"notes": ["The zone's boundary is listed only where a wave doubles the cell. The softest mode there has 37% of its kinetic energy on Bi, 27% on Ba, 20% on O and 16% on Sr. O moves furthest.", "The spectrum has no gap wider than 6 cm⁻¹.", "The remaining notes are on the crystal's structure and ground state.", "At its size, the gap in r²SCAN is typically 20 to 40% too narrow, by our tests, and can be under half the real one."]}, "run_times": {"this_property": ["r²SCAN single point, 271 runs: from 17 s (20 atoms, 192 k-points) to 2.5 min (40 atoms, 96 k-points) on 16 vCPUs, summing to 4.3 h.", "r²SCAN DFPT permittivity and Born charges with their ground state (20 atoms, 72 k-points, 245-point k-mesh for the density and further k-points of its own for the field's response): 2.1 min on 16 vCPUs (AMD EPYC).", "phonopy, phonon spectrum and thermal properties from given force constants (20 atoms): 5 s on 4 vCPUs (AMD EPYC).", "phonopy, phonon density of states from given force constants (20 atoms): 3 s on 4 vCPUs (AMD EPYC).", "phonopy, phonon dispersion from given force constants (20 atoms): 1 s on 4 vCPUs (AMD EPYC).", "Together these used 69 vCPU-hours."]}}